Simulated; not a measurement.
{"series": "Reactions of IrCl3 in the gas: exchange at Ir–Cl", "what_changes": "the other molecule", "about": "These values are gathered from the members' own records, and the series may have further members that aren't given here. A pair of members is compared in the methods that have both. The methods disagree on it if two put it in opposite orders, each by more than any stated margin, and it's otherwise too close to tell if one is within that margin. Signs are counted likewise. A percentage is null where the mean size is within the margin. Agreement between methods doesn't show that they're right.", "quantities": [{"quantity": "the reaction's enthalpy at 298 K, in kJ/mol", "methods_and_checks": ["Single points in def2-TZVPD in PySCF, on ωB97X-D3(BJ) structures (or in a few cases ωB97X-V's) that the learned potential OrbMol-v2 proposed, with harmonic thermal terms. Each is one reaction of free molecules in the gas, which was listed by rule, and the pair may react faster in another way. Against measurements on small molecules, ωB97M-V missed three of our five marks. Its reaction enthalpies are off by 7 kJ/mol on average (8%) in 27 cases with no transition metal, which passed, and by 20 (24%) in 14 with one, which missed. Its 16 rates of abstraction are off threefold on average, which passed. Its 12 other rates are off twentyfold, and their changes between like cases by 106%, which missed. The worst are its only two of transition metals: Ti(NMe2)4 with NH3 is ten million times too slow, for no known reason, and Fe(CO)4 with H2, which changes spin, 20,000 times too fast. Its 20 activation energies are off by 7 kJ/mol (42%), which missed. In that order CCSD(T), which lacks that Ti case, is off by 6%, 16%, elevenfold, eightfold and 21%. Four more cases have no calculated rate. Nearly all the rates are of silanes and germanes, and none is of Mo, W, Ru, Rh or Ir, nor of an exchange between centres, a silylation, an addition to an oxo or a transfer of O."], "members": [{"member": "IrCl3 + (CH3)2NNH2 → Ir(CH3N(CH3)NH)Cl2 + HCl (IrCl3 as a triplet)", "note": "Its own record has doubts.", "ωB97M-V": -95.3, "PW6B95-D3(BJ)": -86.3, "PBE0-D3(BJ)": -81.6, "r²SCAN-D4": -73.8}, {"member": "IrCl3 + (CH3)3CNH2 → Ir((CH3)3CNH)Cl2 + HCl (IrCl3 as a triplet)", "note": "Its own record has doubts.", "ωB97M-V": -50.4, "PW6B95-D3(BJ)": -48.4, "PBE0-D3(BJ)": -49.2, "r²SCAN-D4": -44.2}, {"member": "IrCl3 + Al(C2H5)3 → Ir(C2H5)Cl2 + Al(C2H5)2Cl (IrCl3 as a triplet) (Ir(C2H5)Cl2 as a triplet)", "note": "Its own record has doubts.", "ωB97M-V": -191.8, "PW6B95-D3(BJ)": -186.5, "PBE0-D3(BJ)": -187.0, "r²SCAN-D4": -188.6}, {"member": "IrCl3 + Al(CH3)3 → Ir(CH3)Cl2 + Al(CH3)2Cl (IrCl3 as a triplet) (Ir(CH3)Cl2 as a triplet)", "note": "Its own record has doubts.", "ωB97M-V": -167.6, "PW6B95-D3(BJ)": -161.2, "PBE0-D3(BJ)": -162.0, "r²SCAN-D4": -161.5}, {"member": "IrCl3 + Al(N(CH3)2)3 → Ir(N(CH3)2)Cl2 + Al(N(CH3)2)2Cl (IrCl3 as a triplet)", "note": "Its own record has doubts.", "ωB97M-V": -145.3, "PW6B95-D3(BJ)": -144.0, "PBE0-D3(BJ)": -146.8, "r²SCAN-D4": -143.6}, {"member": "IrCl3 + AlH(CH3)2 → IrHCl2 + Al(CH3)2Cl (IrCl3 as a triplet) (IrHCl2 as a triplet)", "note": "Its own record has doubts.", "ωB97M-V": -202.2, "PBE0-D3(BJ)": -193.9, "r²SCAN-D4": -192.0}, {"member": "IrCl3 + AlH3 → IrHCl2 + AlH2Cl (IrCl3 as a triplet) (IrHCl2 as a triplet)", "note": "Its own record has doubts.", "ωB97M-V": -192.8, "PBE0-D3(BJ)": -184.4, "r²SCAN-D4": -183.0}, {"member": "IrCl3 + AlI3 → IrCl2I + AlClI2 (IrCl3 as a triplet) (IrCl2I as a triplet)", "note": "Its own record has doubts.", "ωB97M-V": -63.9, "PW6B95-D3(BJ)": -65.8, "PBE0-D3(BJ)": -62.3, "r²SCAN-D4": -63.4}, {"member": "IrCl3 + BH3 → IrHCl2 + BH2Cl (IrCl3 as a triplet) (IrHCl2 as a triplet)", "note": "Its own record has doubts.", "ωB97M-V": -128.6, "PBE0-D3(BJ)": -124.2, "r²SCAN-D4": -119.0}, {"member": "IrCl3 + CH3CH(CH3)OH → Ir(CH3CH(CH3)O)Cl2 + HCl (IrCl3 as a triplet)", "note": "Its own record has doubts.", "ωB97M-V": 7.7, "PW6B95-D3(BJ)": 13.9, "PBE0-D3(BJ)": 18.9, "r²SCAN-D4": 16.4}, {"member": "IrCl3 + CH3OH → Ir(CH3O)Cl2 + HCl (IrCl3 as a triplet)", "note": "Its own record has doubts.", "ωB97M-V": 16.7, "PW6B95-D3(BJ)": 23.0, "PBE0-D3(BJ)": 27.1, "r²SCAN-D4": 24.2}, {"member": "IrCl3 + H2O2 → Ir(OOH)Cl2 + HCl (IrCl3 as a triplet) (Ir(OOH)Cl2 as a triplet)", "note": "Its own record has doubts.", "ωB97M-V": 5.4, "PW6B95-D3(BJ)": 11.0, "PBE0-D3(BJ)": 13.1, "r²SCAN-D4": -1.2}, {"member": "IrCl3 + HCOOH → Ir(HCOO)Cl2 + HCl (IrCl3 as a triplet) (Ir(HCOO)Cl2 as a triplet)", "note": "Its own record has doubts.", "ωB97M-V": -28.9, "PW6B95-D3(BJ)": -20.9, "PBE0-D3(BJ)": -18.5, "r²SCAN-D4": -30.0}, {"member": "IrCl3 + HI → IrCl2I + HCl (IrCl3 as a triplet) (IrCl2I as a triplet)", "note": "Its own record has doubts.", "ωB97M-V": -51.8, "PW6B95-D3(BJ)": -57.9, "PBE0-D3(BJ)": -56.7, "r²SCAN-D4": -51.6}, {"member": "IrCl3 + HN(CH3)2 → Ir(N(CH3)2)Cl2 + HCl (IrCl3 as a triplet)", "note": "Its own record has doubts.", "ωB97M-V": -64.6, "PW6B95-D3(BJ)": -61.9, "PBE0-D3(BJ)": -63.1, "r²SCAN-D4": -61.1}, {"member": "IrCl3 + N2H4 → Ir(NH2NH)Cl2 + HCl (IrCl3 as a triplet)", "note": "Its own record has doubts.", "ωB97M-V": -84.8, "PW6B95-D3(BJ)": -74.2, "PBE0-D3(BJ)": -68.7, "r²SCAN-D4": -58.2}, {"member": "IrCl3 + Si2Cl6 → Ir(SiCl3)Cl2 + SiCl4 (IrCl3 as a triplet) (Ir(SiCl3)Cl2 as a triplet)", "note": "Its own record has doubts.", "ωB97M-V": -184.6, "PW6B95-D3(BJ)": -171.5, "PBE0-D3(BJ)": -165.6, "r²SCAN-D4": -169.1}, {"member": "IrCl3 + Si2H6 → Ir(SiH3)Cl2 + SiH3Cl (IrCl3 as a triplet) (Ir(SiH3)Cl2 as a triplet)", "note": "Its own record has doubts.", "ωB97M-V": -186.9, "PW6B95-D3(BJ)": -173.5, "PBE0-D3(BJ)": -167.8, "r²SCAN-D4": -166.1}, {"member": "IrCl3 + Si2H6 → IrHCl2 + SiH3SiH2Cl (IrCl3 as a triplet) (IrHCl2 as a triplet)", "note": "Its own record has doubts.", "ωB97M-V": -115.5, "PBE0-D3(BJ)": -107.0, "r²SCAN-D4": -101.5}, {"member": "IrCl3 + SiH(CH3)3 → IrHCl2 + SiCl(CH3)3 (IrCl3 as a triplet) (IrHCl2 as a triplet)", "note": "Its own record has doubts.", "ωB97M-V": -145.6, "PBE0-D3(BJ)": -136.4, "r²SCAN-D4": -132.1}, {"member": "IrCl3 + SiH2Cl2 → Ir(SiHCl2)Cl2 + HCl (IrCl3 as a triplet) (Ir(SiHCl2)Cl2 as a triplet)", "note": "Its own record has doubts.", "ωB97M-V": -97.6, "PW6B95-D3(BJ)": -91.9, "PBE0-D3(BJ)": -94.9, "r²SCAN-D4": -87.9}, {"member": "IrCl3 + SiH2Cl2 → IrHCl2 + SiHCl3 (IrCl3 as a triplet) (IrHCl2 as a triplet)", "note": "Its own record has doubts.", "ωB97M-V": -124.5, "PBE0-D3(BJ)": -115.8, "r²SCAN-D4": -112.1}, {"member": "IrCl3 + SiH2I2 → IrCl2I + SiH2ClI (IrCl3 as a triplet) (IrCl2I as a triplet)", "note": "Its own record has doubts.", "ωB97M-V": -67.4, "PW6B95-D3(BJ)": -69.8, "PBE0-D3(BJ)": -65.8, "r²SCAN-D4": -65.7}, {"member": "IrCl3 + SiH3N(CH3)2 → Ir(N(CH3)2)Cl2 + SiH3Cl (IrCl3 as a triplet)", "note": "Its own record has doubts.", "ωB97M-V": -104.2, "PW6B95-D3(BJ)": -104.1, "PBE0-D3(BJ)": -105.2, "r²SCAN-D4": -103.4}, {"member": "IrCl3 + SiH4 → Ir(SiH3)Cl2 + HCl (IrCl3 as a triplet) (Ir(SiH3)Cl2 as a triplet)", "note": "Its own record has doubts.", "ωB97M-V": -94.1, "PW6B95-D3(BJ)": -86.5, "PBE0-D3(BJ)": -89.9, "r²SCAN-D4": -80.6}, {"member": "IrCl3 + SiHCl3 → Ir(SiCl3)Cl2 + HCl (IrCl3 as a triplet) (Ir(SiCl3)Cl2 as a triplet)", "note": "Its own record has doubts.", "ωB97M-V": -89.6, "PW6B95-D3(BJ)": -84.4, "PBE0-D3(BJ)": -86.7, "r²SCAN-D4": -79.8}, {"member": "IrCl3 + Zn(C2H5)2 → Ir(C2H5)Cl2 + Zn(C2H5)Cl (IrCl3 as a triplet) (Ir(C2H5)Cl2 as a triplet)", "note": "Its own record has doubts.", "ωB97M-V": -179.3, "PW6B95-D3(BJ)": -174.3, "PBE0-D3(BJ)": -175.3, "r²SCAN-D4": -173.9}], "agreement": {"margin": 4.0, "all methods": {"on_each_member's_sign": {"agree": 26, "disagree": 0, "too_close_to_tell": 1}, "on_each_pair's_order": {"agree": 329, "disagree": 5, "too_close_to_tell": 17}}, "PBE0-D3(BJ) against ωB97M-V": {"on_each_member's_sign": {"agree": 27, "disagree": 0}, "on_each_pair's_order": {"agree": 333, "disagree": 3, "too_close_to_tell": 15}, "mean_difference": 6.59, "mean_absolute_difference_as_percent_of_the_mean_size": 6.7, "mean_absolute_difference_in_changes_between_members_as_percent_of_their_mean_size": 9.1}, "r²SCAN-D4 against ωB97M-V": {"on_each_member's_sign": {"agree": 26, "disagree": 0, "too_close_to_tell": 1}, "on_each_pair's_order": {"agree": 331, "disagree": 5, "too_close_to_tell": 15}, "mean_difference": 8.32, "mean_absolute_difference_as_percent_of_the_mean_size": 8.3, "mean_absolute_difference_in_changes_between_members_as_percent_of_their_mean_size": 11.4}, "PW6B95-D3(BJ) against ωB97M-V": {"on_each_member's_sign": {"agree": 21, "disagree": 0}, "on_each_pair's_order": {"agree": 196, "disagree": 0, "too_close_to_tell": 14}, "mean_difference": 4.91, "mean_absolute_difference_as_percent_of_the_mean_size": 6.3, "mean_absolute_difference_in_changes_between_members_as_percent_of_their_mean_size": 7.4}}}, {"quantity": "the enthalpy of the fastest path's highest saddle over the free reactants at 298 K, in kJ/mol", "methods_and_checks": ["Single points in def2-TZVPD in PySCF, on ωB97X-D3(BJ) structures (or in a few cases ωB97X-V's) that the learned potential OrbMol-v2 proposed, with harmonic thermal terms. Each is one reaction of free molecules in the gas, which was listed by rule, and the pair may react faster in another way. Against measurements on small molecules, ωB97M-V missed three of our five marks. Its reaction enthalpies are off by 7 kJ/mol on average (8%) in 27 cases with no transition metal, which passed, and by 20 (24%) in 14 with one, which missed. Its 16 rates of abstraction are off threefold on average, which passed. Its 12 other rates are off twentyfold, and their changes between like cases by 106%, which missed. The worst are its only two of transition metals: Ti(NMe2)4 with NH3 is ten million times too slow, for no known reason, and Fe(CO)4 with H2, which changes spin, 20,000 times too fast. Its 20 activation energies are off by 7 kJ/mol (42%), which missed. In that order CCSD(T), which lacks that Ti case, is off by 6%, 16%, elevenfold, eightfold and 21%. Four more cases have no calculated rate. Nearly all the rates are of silanes and germanes, and none is of Mo, W, Ru, Rh or Ir, nor of an exchange between centres, a silylation, an addition to an oxo or a transfer of O."], "members": [{"member": "IrCl3 + (CH3)3CNH2 → Ir((CH3)3CNH)Cl2 + HCl (IrCl3 as a triplet)", "note": "Its own record has doubts.", "ωB97M-V": -17.9, "PW6B95-D3(BJ)": -12.1, "PBE0-D3(BJ)": -20.7, "r²SCAN-D4": -22.7}, {"member": "IrCl3 + H2O2 → Ir(OOH)Cl2 + HCl (IrCl3 as a triplet) (Ir(OOH)Cl2 as a triplet)", "note": "Its own record has doubts.", "ωB97M-V": -28.6, "PW6B95-D3(BJ)": -21.3, "PBE0-D3(BJ)": -29.4, "r²SCAN-D4": -44.7}, {"member": "IrCl3 + HCOOH → Ir(HCOO)Cl2 + HCl (IrCl3 as a triplet) (Ir(HCOO)Cl2 as a triplet)", "note": "Its own record has doubts.", "ωB97M-V": -19.3, "PW6B95-D3(BJ)": -4.5, "PBE0-D3(BJ)": -7.4, "r²SCAN-D4": -14.6}, {"member": "IrCl3 + HN(CH3)2 → Ir(N(CH3)2)Cl2 + HCl (IrCl3 as a triplet)", "note": "Its own record has doubts.", "ωB97M-V": -29.4, "PW6B95-D3(BJ)": -22.6, "PBE0-D3(BJ)": -32.8, "r²SCAN-D4": -38.4}, {"member": "IrCl3 + Si2H6 → Ir(SiH3)Cl2 + SiH3Cl (IrCl3 as a triplet) (Ir(SiH3)Cl2 as a triplet)", "note": "Its own record has doubts.", "ωB97M-V": -50.7, "PW6B95-D3(BJ)": -53.6, "PBE0-D3(BJ)": -60.9, "r²SCAN-D4": -58.0}, {"member": "IrCl3 + Si2H6 → IrHCl2 + SiH3SiH2Cl (IrCl3 as a triplet) (IrHCl2 as a triplet)", "note": "Its own record has doubts.", "ωB97M-V": -88.0, "PW6B95-D3(BJ)": -96.3, "PBE0-D3(BJ)": -106.0, "r²SCAN-D4": -115.2}, {"member": "IrCl3 + SiH(CH3)3 → IrHCl2 + SiCl(CH3)3 (IrCl3 as a triplet) (IrHCl2 as a triplet)", "note": "Its own record has doubts.", "ωB97M-V": -97.2, "PW6B95-D3(BJ)": -89.8, "PBE0-D3(BJ)": -99.3, "r²SCAN-D4": -97.4}, {"member": "IrCl3 + SiH2Cl2 → Ir(SiHCl2)Cl2 + HCl (IrCl3 as a triplet) (Ir(SiHCl2)Cl2 as a triplet)", "note": "Its own record has doubts.", "ωB97M-V": -48.1, "PW6B95-D3(BJ)": -50.9, "PBE0-D3(BJ)": -66.8, "r²SCAN-D4": -71.5}, {"member": "IrCl3 + SiH2Cl2 → IrHCl2 + SiHCl3 (IrCl3 as a triplet) (IrHCl2 as a triplet)", "note": "Its own record has doubts.", "ωB97M-V": -65.6, "PW6B95-D3(BJ)": -75.8, "PBE0-D3(BJ)": -85.9, "r²SCAN-D4": -98.5}, {"member": "IrCl3 + SiH2I2 → IrCl2I + SiH2ClI (IrCl3 as a triplet) (IrCl2I as a triplet)", "note": "Its own record has doubts.", "ωB97M-V": -49.8, "PW6B95-D3(BJ)": -54.2, "PBE0-D3(BJ)": -57.3, "r²SCAN-D4": -49.7}, {"member": "IrCl3 + SiH3N(CH3)2 → Ir(N(CH3)2)Cl2 + SiH3Cl (IrCl3 as a triplet)", "note": "Its own record has doubts.", "ωB97M-V": -77.4, "PBE0-D3(BJ)": -76.6, "r²SCAN-D4": -76.5}, {"member": "IrCl3 + SiH4 → Ir(SiH3)Cl2 + HCl (IrCl3 as a triplet) (Ir(SiH3)Cl2 as a triplet)", "note": "Its own record has doubts.", "ωB97M-V": -45.2, "PW6B95-D3(BJ)": -45.2, "PBE0-D3(BJ)": -61.4, "r²SCAN-D4": -63.2}, {"member": "IrCl3 + SiHCl3 → Ir(SiCl3)Cl2 + HCl (IrCl3 as a triplet) (Ir(SiCl3)Cl2 as a triplet)", "note": "Its own record has doubts.", "ωB97M-V": -40.9, "PW6B95-D3(BJ)": -44.2, "PBE0-D3(BJ)": -59.7, "r²SCAN-D4": -64.7}, {"member": "IrCl3 + Zn(C2H5)2 → Ir(C2H5)Cl2 + Zn(C2H5)Cl (IrCl3 as a triplet) (Ir(C2H5)Cl2 as a triplet)", "note": "Its own record has doubts.", "ωB97M-V": -68.4, "PW6B95-D3(BJ)": -60.1, "PBE0-D3(BJ)": -66.2, "r²SCAN-D4": -63.0}], "agreement": {"margin": 4.0, "all methods": {"on_each_member's_sign": {"agree": 14, "disagree": 0}, "on_each_pair's_order": {"agree": 73, "disagree": 7, "too_close_to_tell": 11}}, "PBE0-D3(BJ) against ωB97M-V": {"on_each_member's_sign": {"agree": 14, "disagree": 0}, "on_each_pair's_order": {"agree": 76, "disagree": 3, "too_close_to_tell": 12}, "mean_difference": -7.42, "mean_absolute_difference_as_percent_of_the_mean_size": 18.4, "mean_absolute_difference_in_changes_between_members_as_percent_of_their_mean_size": 39.5}, "r²SCAN-D4 against ωB97M-V": {"on_each_member's_sign": {"agree": 14, "disagree": 0}, "on_each_pair's_order": {"agree": 73, "disagree": 7, "too_close_to_tell": 11}, "mean_difference": -10.8, "mean_absolute_difference_as_percent_of_the_mean_size": 23.9, "mean_absolute_difference_in_changes_between_members_as_percent_of_their_mean_size": 51.5}, "PW6B95-D3(BJ) against ωB97M-V": {"on_each_member's_sign": {"agree": 13, "disagree": 0}, "on_each_pair's_order": {"agree": 69, "disagree": 1, "too_close_to_tell": 8}, "mean_difference": 1.42, "mean_absolute_difference_as_percent_of_the_mean_size": 12.7, "mean_absolute_difference_in_changes_between_members_as_percent_of_their_mean_size": 30.6}}}]}